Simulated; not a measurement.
{"reaction": "Cu(iPr-amd) + CH3 → Cu(CH3CH(CH3)NC(CH3)NC(CH3)CH3) + CH4", "what": "Abstraction in the gas: CH3 takes H from C.", "abbreviations": {"iPr-amd": "N,N'-diisopropylacetamidinate, C8H17N2"}, "about": "One reaction of two uncharged molecules in the gas. The first is a precursor for atomic layer or chemical vapour deposition, a fragment of one or the product of its earlier exchanges, and the other a co-reactant, etchant, by-product or radical that it may meet. Such reactions run where doses overlap, and are only analogues of those on a surface. The reaction was listed by rule, so the same pair may react faster in another way, and its molecules may never have been made. Each is taken as a monomer, though some, such as BH3 and many of Al's, dimerise. Formulas show which atoms are joined, and no multiple bonds.", "method": {"program": "PySCF 2.15.1, in Gaussian basis sets with density fitting. Elements beyond Kr have scalar-relativistic core potentials, and lighter ones no relativity.", "search": "The learned potential OrbMol-v2 searched each molecule's shapes, conformers and spins. It sought the path from random guesses with the bonds half made, and by drawing the free molecules together, and followed each saddle down on both sides. Isomers of one complex are taken to interconvert freely.", "structures": "The lowest few forms of each molecule and the lowest path's saddles were relaxed in ωB97X-D3(BJ), in def2-TZVP with def2-SVP on C and H. So were that path's intermediates, and the reactants' complex and the deepest one where the potential binds them by over 34 kJ/mol, in one whole spin. That functional also gave the harmonic vibrations (by finite differences), the dipoles, the Mayer bond orders and the Hirshfeld charges, whose free atoms are spherical, spin-restricted Hartree–Fock ones.", "energies": "Single points on those structures in def2-TZVPD, with no counterpoise correction. ωB97M-V is the main method, and each molecule has the spin that is lowest in it. Open shells are unrestricted, and so is a singlet saddle, pair's complex or molecule with a partly filled d shell, where ωB97X-D3(BJ) finds that lower. Those states were tested for stability only in that functional, from which the others start. The d⁰ molecules of Cr, Ru and Os were tested too, unless a doubt says otherwise, but are taken as open shells only where all four functionals prefer that by 8 kJ/mol or more, since exact exchange favours it. Other singlet molecules are restricted and untested. r²SCAN has no exact exchange, and usually puts barriers too low. Spin–orbit coupling is left out, but for the levels of free O, OH and halogen atoms, which are from separate first-order PBE0 runs in our DFT code.", "thermal_terms": "Ideal gases at 1 bar, of rigid rotors with unscaled harmonic vibrations, each in one conformer. The entropy of modes under about 100 cm⁻¹ is damped by Grimme's formula. All the methods share these terms.", "rates": "Transition-state theory from the free reactants over each saddle, with Eckart's tunnelling. That is in series with their meeting, as hard spheres 5 Å across, and with the products' parting, by detailed balance with such a meeting (or for a single product, with its falling apart at kT/h). They're forward rates, in the limit of high pressure, with any complex in a steady state. An error of 10 kJ/mol changes one eightfold at 300 °C. The shared entropies' error can be tenfold too, and isn't in the spread."}, "known_errors": ["Against measurements on small molecules, ωB97M-V missed three of our five marks. Its reaction enthalpies are off by 7 kJ/mol on average (8%) in 27 cases with no transition metal, which passed, and by 20 (24%) in 14 with one, which missed. Its 16 rates of abstraction are off threefold on average, which passed. Its 12 other rates are off twentyfold, and their changes between like cases by 106%, which missed. The worst are its only two of transition metals: Ti(NMe2)4 with NH3 is ten million times too slow, for no known reason, and Fe(CO)4 with H2, which changes spin, 20,000 times too fast. Its 20 activation energies are off by 7 kJ/mol (42%), which missed. In that order CCSD(T), which lacks that Ti case, is off by 6%, 16%, elevenfold, eightfold and 21%. Four more cases have no calculated rate. Nearly all the rates are of silanes and germanes, and none is of Mo, W, Ru, Rh or Ir, nor of an exchange between centres, a silylation, an addition to an oxo or a transfer of O.", "In 47 random cases with a rate, most of them small, a separate search from other random starts gave one over ten times higher in 1 (2%), by 300,000 times, and over ten times lower in 2.", "DFT refines only the potential's lowest saddle for a stage, unless that fails. "], "molecules": {"Cu(iPr-amd)": {"spin": "singlet", "reacting_bonds": ["C–H 1.11 Å, order 0.90"], "charges_e": ["Cu +0.36", "C -0.01"], "dipole_D": 0.46, "symmetry_number": 2}, "CH3": {"spin": "doublet", "dipole_D": 0.0, "symmetry_number": 6}, "Cu(CH3CH(CH3)NC(CH3)NC(CH3)CH3)": {"spin": "doublet", "charges_e": ["Cu +0.34"], "dipole_D": 2.29, "symmetry_number": 1}, "CH4": {"spin": "singlet", "reacting_bonds": ["C–H 1.10 Å, order 1.00"], "dipole_D": 0.0, "symmetry_number": 12}}, "reaction_enthalpy_at_298_K_kJ_mol": {"ωB97M-V": -95.7, "PW6B95-D3(BJ)": -113.4, "PBE0-D3(BJ)": -109.9, "r²SCAN-D4": -128.3, "range": "32.6 kJ/mol, 29% of their mean size", "signs": "agree"}, "of_which_zero_point_kJ_mol": 6.2, "reaction_entropy_at_298_K_J_mol_K": -6.7, "ωB97M-V_reaction_free_energy_at_1_bar_kJ_mol": {"100 °C": -93.6, "200 °C": -93.4, "300 °C": -93.2, "400 °C": -93.0}, "paths": [{"whole_spin": "doublet", "tries": 336, "path": "The lowest found. A lower one may exist.", "stages": [{"saddle_between": "the reactants' complex and the products' complex, by descents on the potential, whose saddle is like this one", "imaginary_mode_cm-1": "1313i", "enthalpy_over_the_free_reactants_at_298_K_kJ_mol": {"ωB97M-V": -29.7, "PW6B95-D3(BJ)": -45.1, "PBE0-D3(BJ)": -57.4, "r²SCAN-D4": -83.7, "range": "54.0 kJ/mol, 100% of their mean size", "signs": "agree"}, "of_which_zero_point_kJ_mol": -0.9, "entropy_at_298_K_J_mol_K": -147.5, "parting": ["C–H 1.49 Å, order 0.36"], "forming": ["C–H 1.55 Å, order 0.33"], "other_bonds_between_the_two": ["Cu–C 2.01 Å, order 0.65"], "charge_on_the_first_reactants_atoms_e": 0.14, "spin_on_them": 0.79, "structure_Å": "Cu 0.00 0.00 0.00; C -2.43 -1.64 2.95; H -2.06 -1.11 3.84; H -3.47 -1.32 2.77; H -2.43 -2.72 3.15; C -1.58 -1.36 1.73; N -1.10 -2.43 1.13; C -0.65 -2.49 -0.17; H 0.40 -1.49 -0.54; C 0.20 -3.72 -0.46; H 0.99 -3.83 0.30; H 0.66 -3.67 -1.46; H -0.43 -4.62 -0.42; C -1.68 -2.18 -1.26; H -2.24 -1.26 -1.02; H -1.21 -2.06 -2.24; H -2.40 -3.01 -1.32; N -1.32 -0.10 1.35; C -1.80 1.05 2.11; H -2.72 0.79 2.65; C -0.74 1.49 3.13; H -1.09 2.36 3.72; H -0.51 0.67 3.84; H 0.19 1.76 2.62; C -2.12 2.18 1.14; H -2.49 3.07 1.67; H -2.88 1.86 0.41; H -1.21 2.47 0.58; C 1.46 -0.61 -1.25; H 1.25 -1.00 -2.25; H 1.69 0.47 -1.34; H 2.34 -1.11 -0.82"}], "lowest_complexes_found": [{"what": "the reactants' complex", "enthalpy_over_the_free_reactants_at_298_K_kJ_mol": {"signs": "agree"}, "entropy_at_298_K_J_mol_K": -144.5, "parting": ["C–H 1.14 Å, order 0.80"], "forming": ["C–H 2.86 Å, order 0.00"], "other_bonds_between_the_two": ["Cu–C 1.92 Å, order 1.02"], "charge_on_the_first_reactants_atoms_e": 0.3, "spin_on_them": 0.89}]}], "rates": {"°C": [100, 200, 300, 400], "log10_rate_constant_cm3_per_molecule_and_s": {"ωB97M-V": [-10.0, -10.6, -11.0, -11.2], "PW6B95-D3(BJ)": [-9.2, -9.4, -9.7, -10.1], "PBE0-D3(BJ)": [-9.2, -9.2, -9.2, -9.4], "r²SCAN-D4": [-9.2, -9.2, -9.1, -9.1], "range": [0.8, 1.4, 1.9, 2.1]}, "ωB97M-V_log10_chance_per_collision": [-0.8, -1.4, -1.9, -2.1], "ωB97M-V_limited_at_300_°C_by": "a saddle", "ωB97M-V_tunnelling_factor_at_the_highest_saddle": [1.0, 1.0, 1.0, 1.0]}, "doubts": ["Some of these results are doubtful; see the notes after them."], "notes_on_the_results": {"doubts": ["Its highest saddle lies below the free reactants in electronic energy, where transition-state theory overstates the rate. No barrier was sought on the way into the complex before it."]}, "run_times": ["search over shapes, conformers and spins, with the learned potential OrbMol-v2, 2 runs (27 to 28 atoms): 116 to 272 s each on 16 vCPUs (AMD EPYC).", "ωB97X-D3(BJ) relaxations and vibrations, and single points in four functionals, in PySCF, 2 runs (27 to 28 atoms): 2,602 to 7,462 s each on 16 vCPUs (AMD EPYC, Intel Xeon).", "search over shapes, conformers and spins, with the learned potential OrbMol-v2, 2 runs (4 to 5 atoms): 9 to 13 s each on 4 vCPUs (AMD EPYC, Intel Xeon).", "ωB97X-D3(BJ) relaxations and vibrations, and single points in four functionals, in PySCF, 2 runs (4 to 5 atoms): 15 to 17 s each on 4 vCPUs (AMD EPYC).", "search for a reaction's path, with the learned potential OrbMol-v2, 2 runs (32 atoms): 809 to 3,549 s each on 16 vCPUs (AMD EPYC, Intel Xeon).", "ωB97X-D3(BJ) saddle search and vibrations, and single points in four functionals, in PySCF (32 atoms): 5,351 s on 16 vCPUs (AMD EPYC).", "ωB97X-D3(BJ) relaxation of a complex, its vibrations, and single points in four functionals, in PySCF (32 atoms): 7,312 s on 16 vCPUs (AMD EPYC)."]}